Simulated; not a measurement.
{"series": "Local modes of C_O(-1) across hosts", "what_changes": "the host", "about": "These values are gathered from the members' own records, and the series may have further members that aren't given here. A pair of members is compared in the methods that have both. The methods disagree on it if two put it in opposite orders, each by more than any stated margin, and it's otherwise too close to tell if one is within that margin. Signs are counted likewise. A percentage is null where the mean size is within the margin. Agreement between methods doesn't show that they're right.", "quantities": [{"quantity": "the harmonic wavenumber of the highest local vibrational mode of the defect's light atoms and their neighbours, in cm⁻¹", "methods_and_checks": ["Plane-wave PAW DFT in VASP, by finite displacements, in cells of 64 to 224 sites. Each method relaxes the defect itself, on one fixed lattice. A mode counts as local only outside the host's phonon bands, so a defect with none may still vibrate faster than one whose mode lies in a gap between them. Another method's value is for the mode that is highest in r²SCAN, though it may not be that method's own highest. It's r²SCAN's value times their ratio, which may be from a smaller cell or fewer k-points. A small v is a vacancy. For modes of heavier atoms, r²SCAN passed a check against 45 measured lines in semiconductors, with none in an oxide. It found no mode for one. Its harmonic values of the rest were 2.0% off on average and 9% at worst, and its changes between defects in one host were 8% off, with the right sign in 269 of the 270 that were over 3%. HSE06 was about 2% off, and PBEsol and RPBE 3 to 4% too low."], "members": [{"member": "rutile SnO₂", "note": "In r²SCAN it lies 17% above the host's phonon bands. The light atom with the largest share is C (90%), which is nearest to Sn at 2.06 Å and Sn at 2.08 Å.", "r²SCAN": 908.0, "HSE06": 907.0, "PBEsol": 881.0, "RPBE": 903.0}, {"member": "wurtzite ZnO", "note": "In r²SCAN it lies 8% above the host's phonon bands. The light atom with the largest share is C (82%), which is nearest to Zn at 1.94 Å and Zn at 1.95 Å.", "r²SCAN": 633.0, "HSE06": 635.0, "PBEsol": 630.0, "RPBE": 648.0}, {"member": "α-Al₂O₃", "note": "In r²SCAN it lies 12% above the host's phonon bands. The light atom with the largest share is C (78%), which is nearest to Al at 1.88 Å and Al at 1.88 Å.", "r²SCAN": 983.0, "HSE06": 978.0, "PBEsol": 969.0, "RPBE": 984.0}, {"member": "α-quartz SiO₂", "note": "In r²SCAN no such mode was found."}, {"member": "β-Ga₂O₃", "note": "In r²SCAN it lies 11% above the host's phonon bands. The light atom with the largest share is C (90%), which is nearest to Ga at 1.87 Å and Ga at 1.87 Å.", "r²SCAN": 901.0, "HSE06": 902.0, "PBEsol": 880.0, "RPBE": 897.0}], "agreement": {"margin": 10.0, "all methods": {"on_each_member's_sign": {"agree": 4, "disagree": 0}, "on_each_pair's_order": {"agree": 5, "disagree": 0, "too_close_to_tell": 1}}, "HSE06 against r²SCAN": {"on_each_member's_sign": {"agree": 4, "disagree": 0}, "on_each_pair's_order": {"agree": 5, "disagree": 0, "too_close_to_tell": 1}, "mean_difference": -0.75, "mean_absolute_difference_as_percent_of_the_mean_size": 0.3, "mean_absolute_difference_in_changes_between_members_as_percent_of_their_mean_size": 2.2}, "PBEsol against r²SCAN": {"on_each_member's_sign": {"agree": 4, "disagree": 0}, "on_each_pair's_order": {"agree": 5, "disagree": 0, "too_close_to_tell": 1}, "mean_difference": -16.2, "mean_absolute_difference_as_percent_of_the_mean_size": 1.9, "mean_absolute_difference_in_changes_between_members_as_percent_of_their_mean_size": 7.5}, "RPBE against r²SCAN": {"on_each_member's_sign": {"agree": 4, "disagree": 0}, "on_each_pair's_order": {"agree": 5, "disagree": 0, "too_close_to_tell": 1}, "mean_difference": 1.75, "mean_absolute_difference_as_percent_of_the_mean_size": 0.7, "mean_absolute_difference_in_changes_between_members_as_percent_of_their_mean_size": 6.1}}}]}